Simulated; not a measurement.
{"series": "Reactions with Cl2 in the gas: oxidative addition, by its Cl–Cl", "what_changes": "the precursor, which may be a fragment of one or the product of its earlier exchanges, and may never have been made", "about": "These values are gathered from the members' own records, and the series may have further members that aren't given here. A pair of members is compared in the methods that have both. The methods disagree on it if two put it in opposite orders, each by more than any stated margin, and it's otherwise too close to tell if one is within that margin. Signs are counted likewise. A percentage is null where the mean size is within the margin. Agreement between methods doesn't show that they're right.", "quantities": [{"quantity": "the reaction's enthalpy at 298 K, in kJ/mol", "methods_and_checks": ["Single points in def2-TZVPD in PySCF, on ωB97X-D3(BJ) structures (or in a few cases ωB97X-V's) that the learned potential OrbMol-v2 proposed, with harmonic thermal terms. Each is one reaction of free molecules in the gas, which was listed by rule, and the pair may react faster in another way. Against measurements on small molecules, ωB97M-V missed three of our five marks. Its reaction enthalpies are off by 7 kJ/mol on average (8%) in 27 cases with no transition metal, which passed, and by 20 (24%) in 14 with one, which missed. Its 16 rates of abstraction are off threefold on average, which passed. Its 12 other rates are off twentyfold, and their changes between like cases by 106%, which missed. The worst are its only two of transition metals: Ti(NMe2)4 with NH3 is ten million times too slow, for no known reason, and Fe(CO)4 with H2, which changes spin, 20,000 times too fast. Its 20 activation energies are off by 7 kJ/mol (42%), which missed. In that order CCSD(T), which lacks that Ti case, is off by 6%, 16%, elevenfold, eightfold and 21%. Four more cases have no calculated rate. Nearly all the rates are of silanes and germanes, and none is of Mo, W, Ru, Rh or Ir, nor of an exchange between centres, a silylation, an addition to an oxo or a transfer of O."], "members": [{"member": "Co(CO)2(NO) + Cl2 → CoCl2(CO)2(NO)", "note": "Its own record has doubts.", "ωB97M-V": -266.5, "PW6B95-D3(BJ)": -243.6, "PBE0-D3(BJ)": -227.0, "r²SCAN-D4": -203.3}, {"member": "Co(CO)3 + Cl2 → CoCl2(CO)3", "note": "Its own record has doubts.", "ωB97M-V": -299.4, "PW6B95-D3(BJ)": -281.7, "PBE0-D3(BJ)": -268.1, "r²SCAN-D4": -261.2}, {"member": "CoCp(CO) + Cl2 → CoCpCl2(CO) (Cp is cyclopentadienyl, C5H5) (CoCp(CO) as a triplet)", "note": "Its own record has doubts.", "ωB97M-V": -247.5, "PW6B95-D3(BJ)": -241.0, "PBE0-D3(BJ)": -236.7, "r²SCAN-D4": -292.8}, {"member": "CuCl + Cl2 → CuCl3", "note": "Its own record has doubts.", "ωB97M-V": -75.0, "PW6B95-D3(BJ)": -100.2, "PBE0-D3(BJ)": -108.9, "r²SCAN-D4": -168.3}, {"member": "Ir(C2H4)Cp + Cl2 → Ir(C2H4)CpCl2 (Cp is cyclopentadienyl, C5H5)", "ωB97M-V": -362.6, "PW6B95-D3(BJ)": -353.5, "PBE0-D3(BJ)": -357.4, "r²SCAN-D4": -372.0}, {"member": "Ir(EtCp) + Cl2 → Ir(EtCp)Cl2 (EtCp is ethylcyclopentadienyl, C7H9) (Ir(EtCp) as a triplet)", "note": "Its own record has doubts.", "ωB97M-V": -584.9, "PW6B95-D3(BJ)": -591.0, "PBE0-D3(BJ)": -593.9, "r²SCAN-D4": -605.3}, {"member": "Ir(MeCp) + Cl2 → Ir(MeCp)Cl2 (MeCp is methylcyclopentadienyl, C6H7) (Ir(MeCp) as a triplet)", "note": "Its own record has doubts.", "ωB97M-V": -582.1, "PW6B95-D3(BJ)": -588.2, "PBE0-D3(BJ)": -591.3, "r²SCAN-D4": -603.0}, {"member": "Ir(acac)(CO) + Cl2 → Ir(acac)Cl2(CO) (acac is acetylacetonate, C5H7O2)", "ωB97M-V": -321.8, "PW6B95-D3(BJ)": -314.1, "PBE0-D3(BJ)": -325.8, "r²SCAN-D4": -343.1}, {"member": "Ir(acac)(CO)2 + Cl2 → Ir(acac)Cl2(CO)2 (acac is acetylacetonate, C5H7O2)", "note": "Its own record has doubts.", "ωB97M-V": -234.2, "PW6B95-D3(BJ)": -215.4, "PBE0-D3(BJ)": -222.9, "r²SCAN-D4": -236.1}, {"member": "IrCp(CO) + Cl2 → IrCpCl2(CO) (Cp is cyclopentadienyl, C5H5) (IrCp(CO) as a triplet)", "note": "Its own record has doubts.", "ωB97M-V": -402.3, "PW6B95-D3(BJ)": -394.4, "PBE0-D3(BJ)": -396.0, "r²SCAN-D4": -397.5}, {"member": "Mo(CH2CHCH2)Cp(CO) + Cl2 → Mo(CH2CHCH2)CpCl2(CO) (Cp is cyclopentadienyl, C5H5)", "ωB97M-V": -349.5, "PW6B95-D3(BJ)": -350.9, "PBE0-D3(BJ)": -346.2, "r²SCAN-D4": -360.4}, {"member": "Mo(CO)5 + Cl2 → MoCl2(CO)5", "ωB97M-V": -262.6, "PW6B95-D3(BJ)": -235.5, "PBE0-D3(BJ)": -233.6, "r²SCAN-D4": -243.3}, {"member": "MoCl4 + Cl2 → MoCl6 (MoCl4 as a triplet)", "note": "Its own record has doubts.", "ωB97M-V": -0.4, "PW6B95-D3(BJ)": -60.2, "PBE0-D3(BJ)": -60.5, "r²SCAN-D4": -128.3}, {"member": "MoCp(CO)(NO) + Cl2 → MoCpCl2(CO)(NO) (Cp is cyclopentadienyl, C5H5)", "note": "Its own record has doubts.", "ωB97M-V": -376.1, "PW6B95-D3(BJ)": -370.6, "PBE0-D3(BJ)": -368.7, "r²SCAN-D4": -384.8}, {"member": "MoCp2 + Cl2 → MoCp2Cl2 (Cp is cyclopentadienyl, C5H5) (MoCp2 as a triplet)", "ωB97M-V": -373.8, "PW6B95-D3(BJ)": -387.8, "PBE0-D3(BJ)": -374.4, "r²SCAN-D4": -395.7}, {"member": "Ni(CO)3 + Cl2 → NiCl2(CO)3 (NiCl2(CO)3 as a triplet)", "ωB97M-V": -195.6, "PW6B95-D3(BJ)": -177.6, "PBE0-D3(BJ)": -163.0, "r²SCAN-D4": -112.4}, {"member": "NiCl2 + Cl2 → NiCl4 (NiCl2 as a triplet)", "note": "Its own record has doubts.", "ωB97M-V": 59.7, "PW6B95-D3(BJ)": 33.3, "PBE0-D3(BJ)": 31.8, "r²SCAN-D4": 3.2}, {"member": "Pt(CH2CHCH2)2 + Cl2 → Pt(CH2CHCH2)2Cl2", "note": "Its own record has doubts.", "ωB97M-V": -184.3, "PW6B95-D3(BJ)": -180.7, "PBE0-D3(BJ)": -186.7, "r²SCAN-D4": -206.1}, {"member": "Pt(CH3)2(CO) + Cl2 → Pt(CH3)2Cl2(CO)", "note": "Its own record has doubts.", "ωB97M-V": -223.7, "PBE0-D3(BJ)": -216.9, "r²SCAN-D4": -231.3}, {"member": "Pt(CH3)2(CO)2 + Cl2 → Pt(CH3)2Cl2(CO)2", "ωB97M-V": -152.7, "PW6B95-D3(BJ)": -141.2, "PBE0-D3(BJ)": -140.9, "r²SCAN-D4": -152.6}, {"member": "Pt(CH3)2(cod) + Cl2 → Pt(CH3)2(cod)Cl2 (cod is 1,5-cyclooctadiene, C8H12)", "note": "Its own record has doubts.", "ωB97M-V": -193.3, "PW6B95-D3(BJ)": -192.8, "PBE0-D3(BJ)": -183.3, "r²SCAN-D4": -196.5}, {"member": "PtCl2(CO) + Cl2 → PtCl4(CO)", "note": "Its own record has doubts.", "ωB97M-V": -39.3, "PW6B95-D3(BJ)": -43.0, "PBE0-D3(BJ)": -47.1, "r²SCAN-D4": -72.7}, {"member": "PtCl2(CO)2 + Cl2 → PtCl4(CO)2", "note": "Its own record has doubts.", "ωB97M-V": -16.3, "PW6B95-D3(BJ)": -8.5, "PBE0-D3(BJ)": -13.2, "r²SCAN-D4": -25.0}, {"member": "Rh(C2H4)(acac) + Cl2 → Rh(C2H4)(acac)Cl2 (acac is acetylacetonate, C5H7O2)", "ωB97M-V": -244.5, "PW6B95-D3(BJ)": -248.7, "PBE0-D3(BJ)": -255.8, "r²SCAN-D4": -300.3}, {"member": "Rh(C2H4)Cp + Cl2 → Rh(C2H4)CpCl2 (Cp is cyclopentadienyl, C5H5)", "ωB97M-V": -309.8, "PW6B95-D3(BJ)": -307.9, "PBE0-D3(BJ)": -308.9, "r²SCAN-D4": -336.5}, {"member": "Rh(CH2CHCH2)(CO) + Cl2 → Rh(CH2CHCH2)Cl2(CO)", "note": "Its own record has doubts.", "ωB97M-V": -291.1, "PW6B95-D3(BJ)": -283.1, "PBE0-D3(BJ)": -285.0, "r²SCAN-D4": -309.3}, {"member": "Rh(CH2CHCH2)(CO)2 + Cl2 → Rh(CH2CHCH2)Cl2(CO)2", "ωB97M-V": -213.5, "PW6B95-D3(BJ)": -199.4, "PBE0-D3(BJ)": -198.6, "r²SCAN-D4": -212.9}, {"member": "Rh(EtCp) + Cl2 → Rh(EtCp)Cl2 (EtCp is ethylcyclopentadienyl, C7H9) (Rh(EtCp) as a triplet)", "note": "Its own record has doubts.", "ωB97M-V": -433.1, "PW6B95-D3(BJ)": -446.0, "PBE0-D3(BJ)": -454.1, "r²SCAN-D4": -506.0}, {"member": "Rh(EtCp)(CO) + Cl2 → Rh(EtCp)Cl2(CO) (EtCp is ethylcyclopentadienyl, C7H9)", "note": "Its own record has doubts.", "ωB97M-V": -344.9, "PW6B95-D3(BJ)": -339.4, "PBE0-D3(BJ)": -343.4, "r²SCAN-D4": -364.7}, {"member": "Rh(Me-amd)(CO) + Cl2 → Rh(Me-amd)Cl2(CO) (Me-amd is N,N'-dimethylacetamidinate, C4H9N2)", "note": "Its own record has doubts.", "ωB97M-V": -294.8, "PW6B95-D3(BJ)": -290.4, "PBE0-D3(BJ)": -295.8, "r²SCAN-D4": -328.8}, {"member": "Rh(Me-amd)(CO)2 + Cl2 → Rh(Me-amd)Cl2(CO)2 (Me-amd is N,N'-dimethylacetamidinate, C4H9N2)", "note": "Its own record has doubts.", "ωB97M-V": -213.0, "PW6B95-D3(BJ)": -201.1, "PBE0-D3(BJ)": -203.1, "r²SCAN-D4": -221.9}, {"member": "Rh(MeCp) + Cl2 → Rh(MeCp)Cl2 (MeCp is methylcyclopentadienyl, C6H7) (Rh(MeCp) as a triplet)", "note": "Its own record has doubts.", "ωB97M-V": -429.3, "PW6B95-D3(BJ)": -442.3, "PBE0-D3(BJ)": -450.5, "r²SCAN-D4": -503.4}, {"member": "Rh(acac) + Cl2 → Rh(acac)Cl2 (acac is acetylacetonate, C5H7O2) (Rh(acac) as a triplet) (Rh(acac)Cl2 as a triplet)", "note": "Its own record has doubts.", "ωB97M-V": -297.9, "PW6B95-D3(BJ)": -318.5, "PBE0-D3(BJ)": -328.3, "r²SCAN-D4": -397.9}, {"member": "Rh(acac)(CO) + Cl2 → Rh(acac)Cl2(CO) (acac is acetylacetonate, C5H7O2)", "note": "Its own record has doubts.", "ωB97M-V": -241.9, "PW6B95-D3(BJ)": -237.7, "PBE0-D3(BJ)": -243.4, "r²SCAN-D4": -277.1}, {"member": "RhCl(CO) + Cl2 → RhCl3(CO) (RhCl(CO) as a triplet)", "note": "Its own record has doubts.", "ωB97M-V": -184.4, "PW6B95-D3(BJ)": -198.3, "PBE0-D3(BJ)": -201.0, "r²SCAN-D4": -252.2}, {"member": "RhCl(CO)2 + Cl2 → RhCl3(CO)2", "ωB97M-V": -142.7, "PW6B95-D3(BJ)": -138.1, "PBE0-D3(BJ)": -141.7, "r²SCAN-D4": -169.4}, {"member": "RhCl(PF3) + Cl2 → RhCl3(PF3) (RhCl(PF3) as a triplet)", "note": "Its own record has doubts.", "ωB97M-V": -228.8, "PW6B95-D3(BJ)": -237.6, "PBE0-D3(BJ)": -240.0, "r²SCAN-D4": -289.5}, {"member": "RhCl3 + Cl2 → RhCl5 (RhCl5 as a triplet)", "note": "Its own record has doubts.", "ωB97M-V": -5.4, "PW6B95-D3(BJ)": -37.7, "PBE0-D3(BJ)": -46.9, "r²SCAN-D4": -92.4}, {"member": "RhCp + Cl2 → RhCpCl2 (Cp is cyclopentadienyl, C5H5) (RhCp as a triplet)", "note": "Its own record has doubts.", "ωB97M-V": -409.9, "PW6B95-D3(BJ)": -424.2, "PBE0-D3(BJ)": -432.0, "r²SCAN-D4": -485.8}, {"member": "RhH(CO)3 + Cl2 → RhHCl2(CO)3", "note": "Its own record has doubts.", "ωB97M-V": -216.6, "PW6B95-D3(BJ)": -198.0, "PBE0-D3(BJ)": -198.4, "r²SCAN-D4": -211.3}, {"member": "Ru(C2H5)Cp(CO) + Cl2 → Ru(C2H5)CpCl2(CO) (Cp is cyclopentadienyl, C5H5)", "note": "Its own record has doubts.", "ωB97M-V": -198.0, "PW6B95-D3(BJ)": -198.3, "PBE0-D3(BJ)": -196.3, "r²SCAN-D4": -219.2}, {"member": "Ru(C6H6) + Cl2 → Ru(C6H6)Cl2 (C6H6 is benzene, C6H6) (Ru(C6H6) as a triplet)", "note": "Its own record has doubts.", "ωB97M-V": -483.7, "PW6B95-D3(BJ)": -489.0, "PBE0-D3(BJ)": -491.2, "r²SCAN-D4": -529.7}, {"member": "Ru(CH2CHCHCH2)(CO)2 + Cl2 → Ru(CH2CHCHCH2)Cl2(CO)2", "note": "Its own record has doubts.", "ωB97M-V": -315.2, "PW6B95-D3(BJ)": -297.3, "PBE0-D3(BJ)": -290.2, "r²SCAN-D4": -296.5}, {"member": "Ru(CH3)Cp(CO) + Cl2 → Ru(CH3)CpCl2(CO) (Cp is cyclopentadienyl, C5H5)", "ωB97M-V": -253.2, "PW6B95-D3(BJ)": -252.8, "PBE0-D3(BJ)": -255.5, "r²SCAN-D4": -276.0}, {"member": "Ru(CO)3 + Cl2 → RuCl2(CO)3", "note": "Its own record has doubts.", "ωB97M-V": -396.4, "PW6B95-D3(BJ)": -381.2, "PBE0-D3(BJ)": -387.4, "r²SCAN-D4": -407.0}, {"member": "Ru(CO)4 + Cl2 → RuCl2(CO)4", "note": "Its own record has doubts.", "ωB97M-V": -355.5, "PW6B95-D3(BJ)": -325.9, "PBE0-D3(BJ)": -326.7, "r²SCAN-D4": -335.9}, {"member": "Ru(PhEt) + Cl2 → Ru(PhEt)Cl2 (PhEt is ethylbenzene, C8H10) (Ru(PhEt) as a triplet)", "note": "Its own record has doubts.", "ωB97M-V": -497.7, "PW6B95-D3(BJ)": -503.8, "PBE0-D3(BJ)": -504.9, "r²SCAN-D4": -541.3}, {"member": "Ru(chd)(CO)2 + Cl2 → Ru(chd)Cl2(CO)2 (chd is 1,3-cyclohexadiene, C6H8)", "note": "Its own record has doubts.", "ωB97M-V": -299.6, "PW6B95-D3(BJ)": -285.3, "PBE0-D3(BJ)": -276.2, "r²SCAN-D4": -285.0}, {"member": "Ru(cymene) + Cl2 → Ru(cymene)Cl2 (cymene is p-cymene, C10H14) (Ru(cymene) as a triplet)", "ωB97M-V": -511.7, "PW6B95-D3(BJ)": -516.0, "PBE0-D3(BJ)": -518.0, "r²SCAN-D4": -553.4}, {"member": "Ru(dmbd)(CO)2 + Cl2 → Ru(dmbd)Cl2(CO)2 (dmbd is 2,3-dimethylbutadiene, C6H10)", "note": "Its own record has doubts.", "ωB97M-V": -314.9, "PW6B95-D3(BJ)": -297.9, "PBE0-D3(BJ)": -285.9, "r²SCAN-D4": -292.9}, {"member": "Ru(tmm)(CO)2 + Cl2 → Ru(tmm)Cl2(CO)2 (tmm is trimethylenemethane, C4H6)", "note": "Its own record has doubts.", "ωB97M-V": -186.4, "PW6B95-D3(BJ)": -177.9, "PBE0-D3(BJ)": -175.8, "r²SCAN-D4": -189.3}, {"member": "RuCl4 + Cl2 → RuCl6 (RuCl6 as a triplet)", "note": "Its own record has doubts.", "ωB97M-V": 62.6, "PW6B95-D3(BJ)": 20.4, "PBE0-D3(BJ)": 5.6, "r²SCAN-D4": -53.6}, {"member": "TaHCp2 + Cl2 → TaHCp2Cl2 (Cp is cyclopentadienyl, C5H5) (TaHCp2 as a triplet)", "note": "Its own record has doubts.", "ωB97M-V": -449.0, "PW6B95-D3(BJ)": -462.0, "PBE0-D3(BJ)": -447.9, "r²SCAN-D4": -456.7}, {"member": "W(CO)5 + Cl2 → WCl2(CO)5", "note": "Its own record has doubts.", "ωB97M-V": -317.8, "PW6B95-D3(BJ)": -285.5, "PBE0-D3(BJ)": -283.2, "r²SCAN-D4": -286.0}, {"member": "WCp2 + Cl2 → WCp2Cl2 (Cp is cyclopentadienyl, C5H5) (WCp2 as a triplet)", "note": "Its own record has doubts.", "ωB97M-V": -443.9, "PW6B95-D3(BJ)": -455.2, "PBE0-D3(BJ)": -442.4, "r²SCAN-D4": -452.3}], "agreement": {"margin": 4.0, "all methods": {"on_each_member's_sign": {"agree": 52, "disagree": 1, "too_close_to_tell": 2}, "on_each_pair's_order": {"agree": 1349, "disagree": 96, "too_close_to_tell": 40}}, "PBE0-D3(BJ) against ωB97M-V": {"on_each_member's_sign": {"agree": 54, "disagree": 0, "too_close_to_tell": 1}, "on_each_pair's_order": {"agree": 1403, "disagree": 39, "too_close_to_tell": 43}, "mean_difference": 0.229, "mean_absolute_difference_as_percent_of_the_mean_size": 5.4, "mean_absolute_difference_in_changes_between_members_as_percent_of_their_mean_size": 13.8}, "r²SCAN-D4 against ωB97M-V": {"on_each_member's_sign": {"agree": 52, "disagree": 1, "too_close_to_tell": 2}, "on_each_pair's_order": {"agree": 1353, "disagree": 93, "too_close_to_tell": 39}, "mean_difference": -23.2, "mean_absolute_difference_as_percent_of_the_mean_size": 12.5, "mean_absolute_difference_in_changes_between_members_as_percent_of_their_mean_size": 27.1}, "PW6B95-D3(BJ) against ωB97M-V": {"on_each_member's_sign": {"agree": 53, "disagree": 0, "too_close_to_tell": 1}, "on_each_pair's_order": {"agree": 1359, "disagree": 26, "too_close_to_tell": 46}, "mean_difference": 0.515, "mean_absolute_difference_as_percent_of_the_mean_size": 4.7, "mean_absolute_difference_in_changes_between_members_as_percent_of_their_mean_size": 11.4}}}, {"quantity": "the enthalpy of the fastest path's highest saddle over the free reactants at 298 K, in kJ/mol", "methods_and_checks": ["Single points in def2-TZVPD in PySCF, on ωB97X-D3(BJ) structures (or in a few cases ωB97X-V's) that the learned potential OrbMol-v2 proposed, with harmonic thermal terms. Each is one reaction of free molecules in the gas, which was listed by rule, and the pair may react faster in another way. Against measurements on small molecules, ωB97M-V missed three of our five marks. Its reaction enthalpies are off by 7 kJ/mol on average (8%) in 27 cases with no transition metal, which passed, and by 20 (24%) in 14 with one, which missed. Its 16 rates of abstraction are off threefold on average, which passed. Its 12 other rates are off twentyfold, and their changes between like cases by 106%, which missed. The worst are its only two of transition metals: Ti(NMe2)4 with NH3 is ten million times too slow, for no known reason, and Fe(CO)4 with H2, which changes spin, 20,000 times too fast. Its 20 activation energies are off by 7 kJ/mol (42%), which missed. In that order CCSD(T), which lacks that Ti case, is off by 6%, 16%, elevenfold, eightfold and 21%. Four more cases have no calculated rate. Nearly all the rates are of silanes and germanes, and none is of Mo, W, Ru, Rh or Ir, nor of an exchange between centres, a silylation, an addition to an oxo or a transfer of O."], "members": [{"member": "Pt(CH3)2(cod) + Cl2 → Pt(CH3)2(cod)Cl2 (cod is 1,5-cyclooctadiene, C8H12)", "note": "Its own record has doubts.", "ωB97M-V": 103.2, "PW6B95-D3(BJ)": 82.9, "PBE0-D3(BJ)": 87.7, "r²SCAN-D4": 52.1}, {"member": "PtCl2(CO) + Cl2 → PtCl4(CO)", "note": "Its own record has doubts.", "ωB97M-V": 35.0, "PBE0-D3(BJ)": 21.9, "r²SCAN-D4": 0.2}, {"member": "PtCl2(CO)2 + Cl2 → PtCl4(CO)2", "note": "Its own record has doubts.", "ωB97M-V": 210.0, "PW6B95-D3(BJ)": 199.8, "PBE0-D3(BJ)": 198.1, "r²SCAN-D4": 176.5}, {"member": "Rh(Me-amd)(CO)2 + Cl2 → Rh(Me-amd)Cl2(CO)2 (Me-amd is N,N'-dimethylacetamidinate, C4H9N2)", "note": "Its own record has doubts.", "ωB97M-V": 23.2, "PW6B95-D3(BJ)": 21.5, "PBE0-D3(BJ)": 23.6, "r²SCAN-D4": 1.8}, {"member": "RhCl3 + Cl2 → RhCl5 (RhCl5 as a triplet)", "note": "Its own record has doubts.", "ωB97M-V": 45.5, "PW6B95-D3(BJ)": 14.7, "PBE0-D3(BJ)": 4.6, "r²SCAN-D4": -42.1}, {"member": "RhH(CO)3 + Cl2 → RhHCl2(CO)3", "note": "Its own record has doubts.", "ωB97M-V": 85.9, "PW6B95-D3(BJ)": 72.5, "PBE0-D3(BJ)": 67.0, "r²SCAN-D4": 35.5}, {"member": "WCp2 + Cl2 → WCp2Cl2 (Cp is cyclopentadienyl, C5H5) (WCp2 as a triplet)", "note": "Its own record has doubts.", "ωB97M-V": -9.9, "PW6B95-D3(BJ)": -11.6, "PBE0-D3(BJ)": -10.4, "r²SCAN-D4": -14.6}], "agreement": {"margin": 4.0, "all methods": {"on_each_member's_sign": {"agree": 4, "disagree": 1, "too_close_to_tell": 2}, "on_each_pair's_order": {"agree": 17, "disagree": 3, "too_close_to_tell": 1}}, "PBE0-D3(BJ) against ωB97M-V": {"on_each_member's_sign": {"agree": 7, "disagree": 0}, "on_each_pair's_order": {"agree": 18, "disagree": 2, "too_close_to_tell": 1}, "mean_difference": -14.3, "mean_absolute_difference_as_percent_of_the_mean_size": 19.7, "mean_absolute_difference_in_changes_between_members_as_percent_of_their_mean_size": 18.9}, "r²SCAN-D4 against ωB97M-V": {"on_each_member's_sign": {"agree": 4, "disagree": 1, "too_close_to_tell": 2}, "on_each_pair's_order": {"agree": 17, "disagree": 3, "too_close_to_tell": 1}, "mean_difference": -40.5, "mean_absolute_difference_as_percent_of_the_mean_size": 55.3, "mean_absolute_difference_in_changes_between_members_as_percent_of_their_mean_size": 37.3}, "PW6B95-D3(BJ) against ωB97M-V": {"on_each_member's_sign": {"agree": 6, "disagree": 0}, "on_each_pair's_order": {"agree": 14, "disagree": 1}, "mean_difference": -13.0, "mean_absolute_difference_as_percent_of_the_mean_size": 16.3, "mean_absolute_difference_in_changes_between_members_as_percent_of_their_mean_size": 14.8}}}]}